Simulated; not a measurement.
{"series": "Wet etching by water, helped by HF, with 3 further water molecules: Si–N(SiH₃)₂, with NH₂ or F on the centre", "what_changes": "the number of F groups on the centre", "about": "These values are gathered from the members' own records, and the series may have further members that aren't given here. A pair of members is compared in the methods that have both. The methods disagree on it if two put it in opposite orders, each by more than any stated margin, and it's otherwise too close to tell if one is within that margin. Signs are counted likewise. A percentage is null where the mean size is within the margin. Agreement between methods doesn't show that they're right.", "quantities": [{"quantity": "the free-energy barrier at 25 °C, in kJ/mol, as the largest rise from the separate reactants, their complex or an intermediate", "methods_and_checks": ["Each cluster is a free molecule, whose name gives the bond that breaks after a dash, or as atoms 1 and 2 of its SMILES, and one step's rate isn't a film's etch rate. The functionals' values are def2-TZVPD single points by PySCF 2.15.1, in SMD water unless another continuum is named, on B3LYP-D4's structures, which a learned potential proposed, and with B3LYP-D4's vibrations. Any CCSD(T) is Psi4 1.11's DLPNO, with MP2's correction to the basis limit and ωB97M-V's solvation. The separate reactants are the cluster alone, and the etchant with its waters, each at 1 mol/L but for water, which is pure. Every method's barrier is along the path whose top is the lowest found by ωB97M-V, though it may start from a minimum beside that path, and every method's highest free energy is on that same path, which needn't be the lowest by the other methods. These calculations missed their check against measurements. ωB97M-V's barriers are 13 kJ/mol (17%) off on average for molecules in water, and order 49 of 53 clearly different pairs rightly, but its differences are about as far off as the measured ones are large. Against films' etch rates it's 27 kJ/mol (30%) off for Si, Ge and their compounds, and 44 (54%) too low for metals' oxides. It orders only 24 of 35 clear pairs of films rightly, and wrongly makes nitride faster than silica in dilute HF, and Ge slower than Si in H₂O₂.", "Water's own path also runs in such a bath, so a barrier above water's doesn't mean that this etchant slows the step."]}, {"quantity": "the path's highest free energy above the separate reactants at 25 °C, in kJ/mol", "methods_and_checks": ["Each cluster is a free molecule, whose name gives the bond that breaks after a dash, or as atoms 1 and 2 of its SMILES, and one step's rate isn't a film's etch rate. The functionals' values are def2-TZVPD single points by PySCF 2.15.1, in SMD water unless another continuum is named, on B3LYP-D4's structures, which a learned potential proposed, and with B3LYP-D4's vibrations. Any CCSD(T) is Psi4 1.11's DLPNO, with MP2's correction to the basis limit and ωB97M-V's solvation. The separate reactants are the cluster alone, and the etchant with its waters, each at 1 mol/L but for water, which is pure. Every method's barrier is along the path whose top is the lowest found by ωB97M-V, though it may start from a minimum beside that path, and every method's highest free energy is on that same path, which needn't be the lowest by the other methods. These calculations missed their check against measurements. ωB97M-V's barriers are 13 kJ/mol (17%) off on average for molecules in water, and order 49 of 53 clearly different pairs rightly, but its differences are about as far off as the measured ones are large. Against films' etch rates it's 27 kJ/mol (30%) off for Si, Ge and their compounds, and 44 (54%) too low for metals' oxides. It orders only 24 of 35 clear pairs of films rightly, and wrongly makes nitride faster than silica in dilute HF, and Ge slower than Si in H₂O₂.", "Water's own path also runs in such a bath, so a barrier above water's doesn't mean that this etchant slows the step."], "members": [{"member": "Si(NH₂)₃–N(SiH₃)₂", "ωB97M-V": 31.7, "PBE0-D3(BJ)": 29.5, "r²SCAN-D4": 26.8, "LC-ωPBE-D3(BJ)": 26.8, "ωB97M-V in C-PCM": 40.1}, {"member": "SiF₃–N(SiH₃)₂", "ωB97M-V": 38.9, "PBE0-D3(BJ)": 49.6, "r²SCAN-D4": 39.1, "LC-ωPBE-D3(BJ)": 42.3, "ωB97M-V in C-PCM": 47.0}], "agreement": {"margin": 4.0, "all methods": {"on_each_member's_sign": {"agree": 2, "disagree": 0}, "on_each_pair's_order": {"agree": 1, "disagree": 0}}, "PBE0-D3(BJ) against ωB97M-V": {"on_each_member's_sign": {"agree": 2, "disagree": 0}, "on_each_pair's_order": {"agree": 1, "disagree": 0}, "mean_difference": 4.25, "mean_absolute_difference_as_percent_of_the_mean_size": 18.3, "mean_absolute_difference_in_changes_between_members_as_percent_of_their_mean_size": 179.2}, "r²SCAN-D4 against ωB97M-V": {"on_each_member's_sign": {"agree": 2, "disagree": 0}, "on_each_pair's_order": {"agree": 1, "disagree": 0}, "mean_difference": -2.35, "mean_absolute_difference_as_percent_of_the_mean_size": 7.2, "mean_absolute_difference_in_changes_between_members_as_percent_of_their_mean_size": 70.8}, "LC-ωPBE-D3(BJ) against ωB97M-V": {"on_each_member's_sign": {"agree": 2, "disagree": 0}, "on_each_pair's_order": {"agree": 1, "disagree": 0}, "mean_difference": -0.75, "mean_absolute_difference_as_percent_of_the_mean_size": 11.8, "mean_absolute_difference_in_changes_between_members_as_percent_of_their_mean_size": 115.3}, "ωB97M-V in C-PCM against ωB97M-V": {"on_each_member's_sign": {"agree": 2, "disagree": 0}, "on_each_pair's_order": {"agree": 1, "disagree": 0}, "mean_difference": 8.25, "mean_absolute_difference_as_percent_of_the_mean_size": 23.4, "mean_absolute_difference_in_changes_between_members_as_percent_of_their_mean_size": 4.2}}}]}